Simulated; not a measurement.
{"property": "local vibrational modes of a defect", "host": "4H-SiC", "formula": "SiC", "defect": "S on a site of C paired with an interstitial H", "symbol": "S_C–H_i", "charge": "+1", "space_group_of_the_host": "P6_3mc", "series": ["Local modes of an interstitial H paired with another defect, in 4H-SiC", "Local modes of S_C–H_i in 4H-SiC, by charge", "Local modes of S_C–H_i(+1) across hosts"], "method": "Every value is calculated by DFT, and not measured, in the plane-wave PAW program VASP 6.6.1, and is in the meta-GGA r²SCAN unless it's under another method's name. The cell has 96 sites, on the lattice of r²SCAN in our DFT code, with one mean-value k-point, a cutoff of 500 eV and the PAW files C_GW_new, H_GW, S_GW and Si. Its charge has a uniform background, and its forces no correction for that. Each run began with a rough one in PBEsol, from neutral atoms, whose mismatch in charge can set off a BRMIX warning there. The form and spin that it starts from were the lowest at this charge in HSE06, in a search of many sites, shapes and spins in our DFT code, on an earlier build, in which this charge is stable for some Fermi levels. That leaves out states whose carrier spreads into the host's bands. Such a search misses a lower form in about 4% of cases. r²SCAN relaxed that start, and moved the light atom (H#1) by ±0.02 Å along three axes. The other force constants began as the perfect supercell's in r²SCAN, with guessed springs for new bonds. Those that a local mode needs were then calculated, by further moves along it, until at least 95% of it lay along calculated moves. That analysis is by our own code. To compare methods, the screened hybrid HSE06 and the GGAs PBEsol and RPBE were each set to relax the defect in that cell, and to move it there along the highest of those modes, up to three (only the highest of a degenerate set), allowing for a small change in their shape. As a check, r²SCAN did the same in a larger cell, of 160 sites. All keep that one lattice. Each method's own would change its values. There is no dispersion term, spin–orbit coupling, temperature or zero-point expansion of the lattice.", "lab_check": "For modes of H, r²SCAN passed a check against 43 measured lines, mostly stretches, in Si, Ge, III–V and II–VI compounds and oxides. Taking the anharmonic fundamental where one is given, it was 3.3% off on average and 12% at worst, and its changes between defects in one host were 15% off, with the right sign in all 61 that were over 3%. Ten of those stretches have only a harmonic value, which was 5% too high on average. With the same anharmonic shifts, HSE06 was about 4% off (mostly too high), PBEsol 6% (mostly too low) and RPBE 3%. Over both H and heavier atoms, 45 isotope shifts were 4.6% off. Most of the measured lines were read in abstracts, reviews and tables, and no mode in a gap of the host's bands was among them.", "known_error": "In 95 defects in oxides, nitrides and other crystals with wide gaps, a cell of about twice this size changed local modes by 0.5% on average and 2.6% at most, but for one that relaxed otherwise. A 2×2×2 k-mesh changed those of about 120 defects by 0.2% on average and 3% at most. Harder PAW files at 950 eV changed 115 defects' modes by 0.5% on average and 7% at most. Moving every atom changed three defects' by at most 0.2%. A mode near a band's edge can count as local in one cell and not in another, and one can be missed if it's weakly localised, above all in a gap, or if it lies mostly on a displaced neighbour. Under 1,000 cm⁻¹ HSE06's values, which come from its forces, are now and then rough. ", "definitions": "A local mode here lies outside the perfect crystal's phonon bands (over 1% above their top, or in a gap and 2.5% clear of them), and has at least 30% of its kinetic energy on the light atoms and their neighbours. The defect's other atoms may have modes of their own, which are given apart, and only where they were calculated and lie over 2% above the bands. The point group is that of the atoms within about 3 Å of the defect, to 0.05 Å. Modes that it makes degenerate are given as one, at their mean, since the cell's shape and its k-points can split them, and can lower the point group too. Wavenumbers are harmonic unless they're called anharmonic, and are for each element's commonest isotope. Whether a mode shows in infrared absorption or Raman scattering isn't calculated. A light atom's force constants and own wavenumbers are with every other atom held, along its three principal axes, and aren't lines of a spectrum. Its quartiles are those of the wavenumbers among which its kinetic energy along that axis is shared once all atoms move. Inside the host's bands these are rough, since they rest mostly on the perfect crystal's force constants, and are no sharp lines. A small v is a vacancy.", "structure_in_r²SCAN": {"shape": "One H lies between the sites, with 1 Si at 1.50 Å. One S lies on a 4-fold site of C, with 4 Si at 2.17 to 2.33 Å. Those two atoms are 3.84 Å apart.", "point_group": "Cs", "atoms_Å": {"H#1": "0.000 0.000 0.000", "Si#2": "0.000 -1.401 -0.540", "Si#3": "-1.514 0.800 -0.683", "Si#4": "1.515 0.800 -0.684", "S#5": "-0.002 -3.598 -1.329"}, "largest_force_left_eV/Å": 0.007}, "electrons_in_r²SCAN": {"net_spin_μB": 0, "least_gap_within_one_spin_at_the_k_point_eV": 3.12, "energies_of_other_net_spins_above_it_unrelaxed_eV": {"2 μB": 3.09}}, "top_of_the_host's_phonon_bands_in_r²SCAN": "956 cm⁻¹, from the force constants of a perfect cell of 160 sites. Those lack the long-range field of the longest longitudinal optical waves, which may lie higher, or in a gap. Without that field a gap among the optical bands can also close, and a mode in it then isn't listed.", "local_modes": [{"r²SCAN_wavenumber_cm⁻¹": 2171, "degeneracy": 1, "lies": "127% above the host's phonon bands", "motion": "It mainly stretches Si#2–H#1.", "shares_of_its_kinetic_energy": {"H#1": 0.98}, "moves_for_a_longest_of_1": {"H#1": "0.00 0.94 0.34"}, "changes_of_bonds_with_those_moves": {"H#1–Si#2": 1.02, "H#1–Si#3": -0.28, "H#1–Si#4": -0.28}, "direction_of_H#1's_move": "70° from the c axis", "isotopes_in_r²SCAN": [{"change": "D in place of H at H#1", "wavenumber_cm⁻¹": 1553, "shift_cm⁻¹": -618.7, "ratio_of_H's_to_D's": 1.398}], "by_method_cm⁻¹": {"r²SCAN": 2171, "HSE06": 2182, "PBEsol": 2057, "RPBE": 2097, "r²SCAN in the larger cell": 2202}, "methods'_range_as_%_of_their_mean": 5.9}, {"r²SCAN_wavenumber_cm⁻¹": 1432, "degeneracy": 1, "lies": "50% above the host's phonon bands", "shares_of_its_kinetic_energy": {"H#1": 0.94}, "moves_for_a_longest_of_1": {"H#1": "-1.00 0.00 0.00"}, "changes_of_bonds_with_those_moves": {"H#1–Si#3": -0.82, "H#1–Si#4": 0.82}, "direction_of_H#1's_move": "90° from the c axis", "isotopes_in_r²SCAN": [{"change": "D in place of H at H#1", "wavenumber_cm⁻¹": 1057, "shift_cm⁻¹": -375.4, "ratio_of_H's_to_D's": 1.355}], "by_method_cm⁻¹": {"r²SCAN": 1432, "HSE06": 1444, "PBEsol": 1385, "RPBE": 1403, "r²SCAN in the larger cell": 1423}, "methods'_range_as_%_of_their_mean": 4.1}, {"r²SCAN_wavenumber_cm⁻¹": 1317, "degeneracy": 1, "lies": "38% above the host's phonon bands", "shares_of_its_kinetic_energy": {"H#1": 0.94}, "moves_for_a_longest_of_1": {"H#1": "0.00 -0.34 0.94"}, "changes_of_bonds_with_those_moves": {"H#1–Si#3": 0.5, "H#1–Si#4": 0.5}, "direction_of_H#1's_move": "20° from the c axis", "isotopes_in_r²SCAN": [{"change": "D in place of H at H#1", "no_value": "It then mixes with other modes, or no longer counts as local."}], "by_method_cm⁻¹": {"r²SCAN": 1317, "HSE06": 1314, "PBEsol": 1254, "RPBE": 1278, "r²SCAN in the larger cell": 1315}, "methods'_range_as_%_of_their_mean": 4.9}], "light_atoms_in_r²SCAN": [{"atom": "H#1", "neighbours_Å": {"Si#2": 1.502, "Si#3": 1.843, "Si#4": 1.845}, "principal_axes": [{"axis": "0.00 -0.94 -0.34", "force_constant_eV/Å²": 17.1, "own_wavenumber_cm⁻¹": 2150, "quartiles_cm⁻¹": [2170, 2170, 2170]}, {"axis": "-1.00 0.00 0.00", "force_constant_eV/Å²": 7.29, "own_wavenumber_cm⁻¹": 1402, "quartiles_cm⁻¹": [1430, 1430, 1430]}, {"axis": "0.00 -0.34 0.94", "force_constant_eV/Å²": 6.16, "own_wavenumber_cm⁻¹": 1289, "quartiles_cm⁻¹": [1320, 1320, 1320]}], "harmonic_zero_point_energy_saved_by_D_meV": 87}], "bonds_by_method_Å": {"H#1–Si#2": {"r²SCAN": 1.502, "HSE06": 1.504, "PBEsol": 1.528, "RPBE": 1.518, "r²SCAN in the larger cell": 1.496}}, "host_crystal": {"primitive_cell_Å": ["3.0779 0.0000 0.0000", "-1.5390 2.6655 0.0000", "0.0000 0.0000 10.0772"], "supercell_matrices": {"96 sites": [[4, 2, 0], [-2, 2, 0], [1, 2, 1]]}}, "run_times": ["r²SCAN relaxation, force constants and local modes, in VASP, in the small cell (97 atoms): 1,403 s on 16 vCPUs (Intel Xeon).", "HSE06 relaxation and displacements, in VASP, in the small cell (97 atoms): 1,089 s on 32 vCPUs (AMD EPYC).", "PBEsol relaxation and displacements, in VASP, in the small cell (97 atoms): 415 s on 16 vCPUs (AMD EPYC).", "RPBE relaxation and displacements, in VASP, in the small cell (97 atoms): 199 s on 16 vCPUs (AMD EPYC).", "r²SCAN relaxation and displacements, in VASP, in the main cell (161 atoms): 1,461 s on 16 vCPUs (Intel Xeon).", "r²SCAN single point at another spin, in VASP, in the small cell (97 atoms): 116 s on 16 vCPUs (AMD EPYC)."]}